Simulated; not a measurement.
{"title": "Diffusion of Ge through HfC, as an interstitial", "series": ["Ge in conducting carbides, between the sites", "Guests in HfC, between the sites"], "method": "Plane-wave PAW DFT in our DFT code, in a neutral periodic cell of the ideal crystal, of fixed size, at 0 K, with no zero-point energy or spin–orbit coupling. The learned potential PET-OMat-S 1.0 proposed starting structures, and gives none of the values. r²SCAN relaxed them with quicker settings: a 2×2×2 k-mesh, a smearing of 0.2 eV, coarser grids, larger cores for a host's late metals, and plane waves that fade out around 390 eV. r²SCAN's energies are single points at those structures, on a 5×5×5 mesh (interpolated from a coarser one) with that cutoff at 390 eV and a search for lower electronic and magnetic states, and are extrapolated from a smearing of 0.1 eV to none. PBEsol, RPBE and optB86b-vdW gave single points on the coarse mesh, with spin only where r²SCAN has moments and with those structures stretched to each one's own lattice, and take r²SCAN's correction for the mesh.", "search": "The potential found 10 forms and tried 51 paths between them. r²SCAN then made 12 relaxations, screened the saddles that could matter by single points, and made 1 climbing-image elastic band, from bent starts. No saddle's vibrations were calculated. The search lets the guest push out a host atom that stays near, but adds no other defect to the ideal crystal. This is diffusion through the perfect lattice, while in a real film grain boundaries are often much faster.", "definitions": "The migration barrier is the highest saddle of the lowest path found on which the guest can travel without end, over the defect's lowest form. The highest saddle over the guest's own element is the solution energy plus the barrier. The guest comes from diamond-cubic Ge. The host's formation energy takes its carbon from diamond. A relaxation volume is by how much the defect would swell a free crystal, and directions are on the conventional cell's three axes.", "known_errors": "Interstitials' barriers in compounds haven't been checked against measurements. In tests, a final mesh 1.6 times as dense moved 9 barriers by 0.01 eV on average (0.4% of their size, and 0.03 eV at most), and 21 vacancies' formation energies by 0.03 eV on average (1.4% of their size, and 0.13 eV at most). Cells of twice the size moved 14 barriers by 0.09 eV on average (3.0% of their size, and 0.39 eV at most), and 12 vacancies' formation energies by 0.07 eV on average (2.3% of their size, and 0.29 eV at most). VASP in our DFT code's place moved 7 barriers by 0.01 eV on average (0.3% of their size, and 0.02 eV at most), and 4 vacancies' formation energies by 0.01 eV on average (0.3% of their size, and 0.02 eV at most). The search can miss a lower path or form. Of 53 routes that a test searched again, twice as hard and with other potentials, 4 ended with a saddle or a resting form over 0.1 eV lower, and 2 with one that much higher, by up to 23% of the barrier. ", "host": {"name": "HfC", "structure": "rock salt", "space_group": "Fm-3m (225)", "r²SCAN lattice constants, Å": [4.641, 4.641, 4.641], "r²SCAN bulk modulus, GPa": 245, "supercell": "128 sites, at least 13.13 Å from their images", "formation energy, eV per atom": {"r²SCAN": -1.14, "PBEsol": -1.0, "RPBE": -0.97, "optB86b-vdW": -1.05}, "r²SCAN mean Bader charges, e": {"Hf": 2.07, "C": -2.07}, "r²SCAN chemical potentials, in eV from the pure elements'": {"Hf-rich (where C vacancies cost nothing)": {"Hf": -0.84, "C": -1.44}, "C-rich": {"Hf": -2.28, "C": 0.0}}}, "values": {"migration barrier, eV": {"r²SCAN": 2.88, "PBEsol": 3.26, "RPBE": 2.93, "optB86b-vdW": 3.03}, "solution energy, eV": {"r²SCAN": 6.89, "PBEsol": 6.35, "RPBE": 6.56, "optB86b-vdW": 6.64}, "highest saddle over the guest's own element, eV": {"r²SCAN": 9.77, "PBEsol": 9.61, "RPBE": 9.49, "optB86b-vdW": 9.67}, "directions": "That barrier is for travel in all three dimensions.", "with the guest never resting on a host atom's site": {"lowest such form over the lowest of all, eV": {"r²SCAN": 0.9, "PBEsol": 1.38, "RPBE": 1.14, "optB86b-vdW": 1.23}, "migration barrier from that form, eV": {"r²SCAN": 1.97, "PBEsol": 1.88, "RPBE": 1.8, "optB86b-vdW": 1.79}}, "agreement": "r²SCAN, PBEsol, RPBE and optB86b-vdW put the migration barrier from 2.88 to 3.26 eV, a spread of 13% of r²SCAN's value."}, "rates": {"about": "Each is log₁₀ of a rate in s⁻¹, as ν exp(−E/kT) with that functional's energy. ν is 5 THz, the frequency in a sine-shaped well of the limiting hop's r²SCAN height, length and mass. That leaves out the entropy and the number of equivalent hops, which can add two or more decades, and an error of 0.1 eV is 0.75 decades at 400 °C.", "one interstitial's passages over the highest saddle": {"100 °C": {"r²SCAN": -26.2, "PBEsol": -31.3, "RPBE": -26.9, "optB86b-vdW": -28.2}, "400 °C": {"r²SCAN": -8.8, "PBEsol": -11.7, "RPBE": -9.3, "optB86b-vdW": -10.0}, "800 °C": {"r²SCAN": -0.8, "PBEsol": -2.6, "RPBE": -1.1, "optB86b-vdW": -1.5}}}, "the lowest form, in r²SCAN": {"form": "The guest is on a site of C, 0.1 Å from its centre. An atom of C (2.1 Å from the guest) lies off the sites, 1.55 Å from an atom of C.", "guest's nearest atoms' distances, Å": {"C": [2.07], "Hf": [2.51, 2.51, 2.52, 2.52, 2.56, 2.57]}, "guest's Bader charge, e": -0.89, "guest's Bader volume, Å³": 17.0, "guest's moment, μB": 0.0, "relaxation volume, Å³": 19.7, "atoms around the guest (x y z from it, Å)": "C -1.02 -1.02 1.49; Hf 2.50 0.01 -0.09; Hf 0.01 2.50 -0.09; Hf -2.51 -0.04 -0.17; Hf -0.04 -2.51 -0.17; Hf -0.01 -0.01 -2.56; Hf 0.26 0.26 2.54; C -2.11 -0.16 2.17; C -0.16 -2.11 2.17; C 2.32 -2.34 -0.10; C -2.34 2.32 -0.10; C 0.03 2.41 2.26; C 2.41 0.03 2.26; C 2.34 2.34 -0.10; C 2.33 0.00 -2.42; C 0.00 2.33 -2.42; C -2.34 -0.01 -2.43; C -0.01 -2.34 -2.43; C -2.43 -2.43 -0.17"}, "the highest saddle, in r²SCAN": {"on a hop in which": "the guest moves 2.29 Å", "guest's nearest atoms' distances, Å": {"C": [1.84, 1.84], "Hf": [2.26, 2.26]}, "guest's Bader charge, e": 0.45, "guest's Bader volume, Å³": 11.1, "guest's moment, μB": 0.0, "relaxation volume, Å³": 22.6, "atoms around the guest (x y z from it, Å)": "C 0.00 -1.31 1.29; C 0.00 1.29 -1.31; Hf 0.01 1.60 1.59; Hf -0.01 -1.60 -1.60; C -2.27 1.19 1.19; C 2.27 1.19 1.19; C 2.27 -1.21 -1.21; C -2.28 -1.21 -1.21; Hf -2.32 -1.19 1.17; Hf 2.32 -1.18 1.17; Hf -2.32 1.17 -1.19; Hf 2.32 1.17 -1.19"}, "path": {"about": "Energies here are r²SCAN's with the quicker settings, over form A, which is the lowest with the final ones. These hops can be repeated without end, and each round advances the guest by 2.32 Å along [1 0 0] on average.", "forms": {"A": {"energy, eV": 0.0, "form": "The guest is on a site of C, 0.1 Å from its centre. An atom of C (2.1 Å from the guest) lies off the sites, 1.55 Å from an atom of C."}, "B": {"energy, eV": 0.83, "form": "The guest lies off the sites, 1.99 Å from the nearest."}}, "hops": [{"from": "B", "to": "B", "in which": "the guest moves 2.29 Å", "top, eV": 2.84}]}, "run_times": ["r²SCAN relaxation of the perfect supercell, in our DFT code (128 atoms): 133 s on 16 vCPUs (AMD EPYC).", "r²SCAN single points at the full cutoff, on the fine mesh with a search for lower electronic states, and on the coarse mesh, in our DFT code (128 atoms): 695 s on 32 vCPUs (AMD EPYC).", "single points in PBEsol, RPBE, optB86b-vdW, in our DFT code (128 atoms): 339 s on 8 vCPUs (AMD EPYC).", "relaxations of a reference crystal or molecule in each functional, in our DFT code, 8 runs (2 to 8 atoms): 4 to 20 s each on 8 vCPUs (AMD EPYC).", "a search for forms and paths with the learned potential PET-OMat-S 1.0, which only proposes structures (129 atoms): 863 s on 8 vCPUs (AMD EPYC).", "a stretch of the search for the lowest path, which is many r²SCAN relaxations and elastic bands, in our DFT code (129 atoms): 71 s on one H100.", "r²SCAN single points at the full cutoff, on the fine mesh with a search for lower electronic states, and on the coarse mesh, in our DFT code, 3 runs (129 atoms): 35 to 50 s each on one H100.", "single points in PBEsol, RPBE, optB86b-vdW, in our DFT code (129 atoms): 21 s on one H100."]}